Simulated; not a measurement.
{"property": "local vibrational modes of a defect", "host": "4H-SiC", "formula": "SiC", "defect": "Ga on a site of Si paired with O on a site of C", "symbol": "Ga_Si–O_C", "charge": "-1", "space_group_of_the_host": "P6_3mc", "series": ["Local modes of O on a site of C paired with another defect, in 4H-SiC", "Local modes of Ga_Si–O_C in 4H-SiC, by charge", "Local modes of Ga_Si–O_C(-1) across hosts"], "method": "Every value is calculated by DFT, and not measured, in the plane-wave PAW program VASP 6.6.1, and is in the meta-GGA r²SCAN unless it's under another method's name. The cell has 96 sites, on the lattice of r²SCAN in our DFT code, with one mean-value k-point, a cutoff of 500 eV and the PAW files C_GW_new, Ga_d_GW, O_GW_new and Si. Its charge has a uniform background, and its forces no correction for that. Each run began with a rough one in PBEsol, from neutral atoms, whose mismatch in charge can set off a BRMIX warning there. The form and spin that it starts from were the lowest at this charge in HSE06, in a search of many sites, shapes and spins in our DFT code, on an earlier build, in which this charge is stable for some Fermi levels. That leaves out states whose carrier spreads into the host's bands. Such a search misses a lower form in about 4% of cases. r²SCAN relaxed that start, and moved the light atom (O#1) by ±0.02 Å along three axes. The other force constants began as the perfect supercell's in r²SCAN, with guessed springs for new bonds. Those that a local mode needs were then calculated, by further moves along it, until at least 95% of it lay along calculated moves. That analysis is by our own code. To compare methods, the screened hybrid HSE06 and the GGAs PBEsol and RPBE were each set to relax the defect in that cell, and to move one light atom there along its stiffest axis. All keep that one lattice. Each method's own would change its values. There is no dispersion term, spin–orbit coupling, temperature or zero-point expansion of the lattice.", "lab_check": "For modes of heavier atoms, r²SCAN passed a check against 45 measured lines in semiconductors, with none in an oxide. It found no mode for one. Its harmonic values of the rest were 2.0% off on average and 9% at worst, and its changes between defects in one host were 8% off, with the right sign in 269 of the 270 that were over 3%. HSE06 was about 2% off, and PBEsol and RPBE 3 to 4% too low. Over both H and heavier atoms, 45 isotope shifts were 4.6% off. Most of the measured lines were read in abstracts, reviews and tables, and no mode in a gap of the host's bands was among them.", "known_error": "In 95 defects in oxides, nitrides and other crystals with wide gaps, a cell of about twice this size changed local modes by 0.5% on average and 2.6% at most, but for one that relaxed otherwise. A 2×2×2 k-mesh changed those of about 120 defects by 0.2% on average and 3% at most. Harder PAW files at 950 eV changed 115 defects' modes by 0.5% on average and 7% at most. Moving every atom changed three defects' by at most 0.2%. A mode near a band's edge can count as local in one cell and not in another, and one can be missed if it's weakly localised, above all in a gap, or if it lies mostly on a displaced neighbour. Under 1,000 cm⁻¹ HSE06's values, which come from its forces, are now and then rough. ", "definitions": "A local mode here lies outside the perfect crystal's phonon bands (over 1% above their top, or in a gap and 2.5% clear of them), and has at least 30% of its kinetic energy on the light atoms and their neighbours. The defect's other atoms may have modes of their own, which are given apart, and only where they were calculated and lie over 2% above the bands. The point group is that of the atoms within about 3 Å of the defect, to 0.05 Å. Modes that it makes degenerate are given as one, at their mean, since the cell's shape and its k-points can split them, and can lower the point group too. Wavenumbers are harmonic unless they're called anharmonic, and are for each element's commonest isotope. Whether a mode shows in infrared absorption or Raman scattering isn't calculated. A light atom's force constants and own wavenumbers are with every other atom held, along its three principal axes, and aren't lines of a spectrum. Its quartiles are those of the wavenumbers among which its kinetic energy along that axis is shared once all atoms move. Inside the host's bands these are rough, since they rest mostly on the perfect crystal's force constants, and are no sharp lines. A small v is a vacancy.", "notes": ["In the search r²SCAN preferred a somewhat different structure, so in r²SCAN this one may be metastable.", "PBEsol has no values, as by our test it relaxed to another structure, or put the unpaired electrons elsewhere.", "RPBE has no values, as by our test it relaxed to another structure, or put the unpaired electrons elsewhere."], "structure_in_r²SCAN": {"shape": "One O lies 0.68 Å from a 4-fold site of C, with 2 Si at 1.68 to 1.69 Å and 1 Ga at 2.21 Å. One Ga lies on a 4-fold site of Si, with 3 C at 1.98 to 2.04 Å and 1 O at 2.21 Å. Those two atoms are 2.21 Å apart.", "point_group": "C1", "atoms_Å": {"O#1": "0.000 0.000 0.000", "Si#2": "0.427 -0.083 -1.620", "Si#3": "-1.114 0.823 0.963", "Ga#4": "0.622 -1.825 1.071"}, "largest_force_left_eV/Å": 0.006}, "electrons_in_r²SCAN": {"net_spin_μB": 0, "least_gap_within_one_spin_at_the_k_point_eV": 1.1, "energies_of_other_net_spins_above_it_unrelaxed_eV": {"2 μB": 1.05}}, "top_of_the_host's_phonon_bands_in_r²SCAN": "956 cm⁻¹, from the force constants of a perfect cell of 160 sites. Those lack the long-range field of the longest longitudinal optical waves, which may lie higher, or in a gap. Without that field a gap among the optical bands can also close, and a mode in it then isn't listed.", "local_modes": "In r²SCAN none was found about O#1, whose motion is shared among the host's own modes, or only weakly localised.", "light_atoms_in_r²SCAN": [{"atom": "O#1", "neighbours_Å": {"Si#2": 1.678, "Si#3": 1.686, "Ga#4": 2.206}, "principal_axes": [{"axis": "-0.47 0.28 0.84", "force_constant_eV/Å²": 34.9, "own_wavenumber_cm⁻¹": 770, "quartiles_cm⁻¹": [730, 880, 880]}, {"axis": "0.69 -0.47 0.55", "force_constant_eV/Å²": 8.52, "own_wavenumber_cm⁻¹": 381, "quartiles_cm⁻¹": [240, 350, 460]}, {"axis": "-0.54 -0.84 -0.03", "force_constant_eV/Å²": 5.64, "own_wavenumber_cm⁻¹": 310, "quartiles_cm⁻¹": [230, 260, 330]}]}], "own_wavenumber_of_O#1_along_its_stiffest_axis": {"by_method_cm⁻¹": {"r²SCAN": 770, "HSE06": 781, "r²SCAN on a shifted 2×2×2 k-mesh": 806}, "methods'_range_as_%_of_their_mean": 1.4}, "bonds_by_method_Å": {"mean from O#1 to Si#2 and Si#3": {"r²SCAN": 1.682, "HSE06": 1.678, "r²SCAN on a shifted 2×2×2 k-mesh": 1.67}}, "host_crystal": {"primitive_cell_Å": ["3.0779 0.0000 0.0000", "-1.5390 2.6655 0.0000", "0.0000 0.0000 10.0772"], "supercell_matrices": {"96 sites": [[4, 2, 0], [-2, 2, 0], [1, 2, 1]]}}, "run_times": ["r²SCAN relaxation, force constants and local modes, in VASP, in the small cell (96 atoms): 1,190 s on 16 vCPUs (AMD EPYC).", "HSE06 relaxation and displacements, in VASP, in the small cell (96 atoms): 699 s on 32 vCPUs (AMD EPYC).", "PBEsol relaxation and displacements, in VASP, in the small cell (96 atoms): 710 s on 16 vCPUs (AMD EPYC).", "RPBE relaxation and displacements, in VASP, in the small cell (96 atoms): 529 s on 16 vCPUs (AMD EPYC).", "r²SCAN relaxation and displacements, in VASP, in the small cell, on a 2×2×2 k-mesh (96 atoms): 2,956 s on 16 vCPUs (AMD EPYC).", "r²SCAN single point at another spin, in VASP, in the small cell (96 atoms): 181 s on 16 vCPUs (Intel Xeon)."]}